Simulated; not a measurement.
{"series": "Substitutional Y at the 1/2⟨111⟩ 71° mixed dislocation in bcc elements", "what_changes": "the host", "about": "These values are gathered from the members' own records, and the series may have further members that aren't given here. A pair of members is compared in the methods that have both. The methods disagree on it if two put it in opposite orders, each by more than any stated margin, and it's otherwise too close to tell if one is within that margin. Signs are counted likewise. A percentage is null where the mean size is within the margin. Agreement between methods doesn't show that they're right.", "quantities": [{"quantity": "the binding energy at the best place found, in eV (positive for attraction)", "methods_and_checks": ["Plane-wave PAW DFT, on periodic arrays of dislocations 1 to 4 nm apart. PBEsol relaxed the structures, or RPBE those of Fe, Co and Ni, and the other methods are single points. This kind of calculation narrowly missed its check against measurements. r²SCAN gave 9 of 13 bindings within a factor of 1.5 (median error 18%), while H in Al, N in Fe, O in Ta and Ag in Al were 36 to 70% too weak. Differences between like cases had 13 of 16 signs right, but a median error of 53%, where 50% was allowed. That covers only the hosts Al, Fe, Ni, Cu, Ag, Ta and W."], "members": [{"member": "Nb", "PBEsol": 0.98, "r²SCAN": 1.01, "RPBE": 0.98}, {"member": "Mo", "note": "Its record lists doubts.", "PBEsol": 1.43, "r²SCAN": 1.61, "RPBE": 1.48}, {"member": "Ta", "PBEsol": 1.09, "r²SCAN": 1.13, "RPBE": 1.07}, {"member": "W", "PBEsol": 1.64, "r²SCAN": 1.83, "RPBE": 1.66}], "agreement": {"margin": 0.03, "all methods": {"on_each_member's_sign": {"agree": 4, "disagree": 0}, "on_each_pair's_order": {"agree": 6, "disagree": 0}}, "r²SCAN against PBEsol": {"on_each_member's_sign": {"agree": 4, "disagree": 0}, "on_each_pair's_order": {"agree": 6, "disagree": 0}, "mean_difference": 0.11, "mean_absolute_difference_as_percent_of_the_mean_size": 8.6, "mean_absolute_difference_in_changes_between_members_as_percent_of_their_mean_size": 26.7}, "RPBE against PBEsol": {"on_each_member's_sign": {"agree": 4, "disagree": 0}, "on_each_pair's_order": {"agree": 6, "disagree": 0}, "mean_difference": 0.0125, "mean_absolute_difference_as_percent_of_the_mean_size": 1.8, "mean_absolute_difference_in_changes_between_members_as_percent_of_their_mean_size": 9.9}}}]}